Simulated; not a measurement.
{"series": "Adsorption of the methylaluminium chlorides on amorphous SiO₂ with 4.1 Si–CH₃ per nm², beyond DFT", "what_changes": "the number of Cl", "about": "These values are gathered from the members' own records, and the series may have further members that aren't given here. A pair of members is compared in the methods that have both. The methods disagree on it if two put it in opposite orders, each by more than any stated margin, and it's otherwise too close to tell if one is within that margin. Signs are counted likewise. A percentage is null where the mean size is within the margin. Agreement between methods doesn't show that they're right.", "quantities": [{"quantity": "adsorption energy, in eV", "methods_and_checks": ["Plane-wave PAW DFT, with one adsorbate in a periodic slab's cell. A learned potential proposed the poses, r²SCAN+rVV10 relaxed the best, and the other functionals took its lowest structure, which they relaxed again on metals and left as it was elsewhere, so another form may be lower in them. Each value is for the lowest structure found in which the adsorbate stays whole, counted from the clean slab and the free adsorbate, and is negative for binding. A member that reacted in every start, or in effect in its lowest structure, is missing. Reactions weren't searched for and no barrier was calculated, so a member with no remark on a lower product may be only metastable too. Members can also differ in their cell, as each one's coverage shows, and unlike surfaces in their slab's thickness and in how fully they're ended. The methods beyond DFT are single points on r²SCAN+rVV10's structures. The RPA takes the whole slab and PBEsol's orbitals, and rSE adds renormalised single excitations. A CCSD(T)-corrected value is RPA+rSE's on the slab, or failing that r²SCAN+rVV10's, plus CCSD(T)'s difference from it on a capped cluster."], "members": [{"member": "AlMe3", "note": "0.7 per nm²; Al bonded to the surface's O at 2.11 Å; counted from the monomer, though its vapour can be largely dimers; the search also met a lower product of a reaction, at -2.01 eV in r²SCAN+rVV10; in r²SCAN+rVV10 its class is unchecked against measurements; in CCSD(T) its class is unchecked against measurements", "CCSD(T)-corrected": -0.74, "RPA+rSE": -0.77, "RPA": -0.63, "r²SCAN+rVV10": -0.81, "rev-vdW-DF2": -0.7, "RPBE-D3": -0.68, "HSE06-D3": -0.85, "ωB97M-V": -0.85}, {"member": "AlMe2Cl", "note": "0.7 per nm²; Al bonded to the surface's O at 2.05 Å; counted from the monomer, though its vapour can be largely dimers; in r²SCAN+rVV10 its class is unchecked against measurements; in CCSD(T) its class is unchecked against measurements", "CCSD(T)-corrected": -0.92, "RPA+rSE": -0.94, "RPA": -0.81, "r²SCAN+rVV10": -0.99, "rev-vdW-DF2": -0.87, "RPBE-D3": -0.84, "HSE06-D3": -1.05, "ωB97M-V": -1.04}, {"member": "AlCl3", "note": "0.7 per nm²; Al bonded to the surface's O at 1.93 Å; counted from the monomer, though its vapour can be largely dimers; in r²SCAN+rVV10 its class is unchecked against measurements; in CCSD(T) its class is unchecked against measurements", "CCSD(T)-corrected": -1.26, "RPA+rSE": -1.25, "RPA": -1.14, "r²SCAN+rVV10": -1.33, "rev-vdW-DF2": -1.18, "RPBE-D3": -1.14, "HSE06-D3": -1.41, "ωB97M-V": -1.38}], "agreement": {"margin": 0.05, "all methods": {"on_each_member's_sign": {"agree": 3, "disagree": 0}, "on_each_pair's_order": {"agree": 3, "disagree": 0}}, "RPA+rSE against CCSD(T)-corrected": {"on_each_member's_sign": {"agree": 3, "disagree": 0}, "on_each_pair's_order": {"agree": 3, "disagree": 0}, "mean_difference": -0.0133, "mean_absolute_difference_as_percent_of_the_mean_size": 2.1, "mean_absolute_difference_in_changes_between_members_as_percent_of_their_mean_size": 7.7}, "RPA against CCSD(T)-corrected": {"on_each_member's_sign": {"agree": 3, "disagree": 0}, "on_each_pair's_order": {"agree": 3, "disagree": 0}, "mean_difference": 0.113, "mean_absolute_difference_as_percent_of_the_mean_size": 11.6, "mean_absolute_difference_in_changes_between_members_as_percent_of_their_mean_size": 1.9}, "r²SCAN+rVV10 against CCSD(T)-corrected": {"on_each_member's_sign": {"agree": 3, "disagree": 0}, "on_each_pair's_order": {"agree": 3, "disagree": 0}, "mean_difference": -0.07, "mean_absolute_difference_as_percent_of_the_mean_size": 7.2, "mean_absolute_difference_in_changes_between_members_as_percent_of_their_mean_size": 0.0}, "rev-vdW-DF2 against CCSD(T)-corrected": {"on_each_member's_sign": {"agree": 3, "disagree": 0}, "on_each_pair's_order": {"agree": 3, "disagree": 0}, "mean_difference": 0.0567, "mean_absolute_difference_as_percent_of_the_mean_size": 5.8, "mean_absolute_difference_in_changes_between_members_as_percent_of_their_mean_size": 7.7}, "RPBE-D3 against CCSD(T)-corrected": {"on_each_member's_sign": {"agree": 3, "disagree": 0}, "on_each_pair's_order": {"agree": 3, "disagree": 0}, "mean_difference": 0.0867, "mean_absolute_difference_as_percent_of_the_mean_size": 8.9, "mean_absolute_difference_in_changes_between_members_as_percent_of_their_mean_size": 11.5}, "HSE06-D3 against CCSD(T)-corrected": {"on_each_member's_sign": {"agree": 3, "disagree": 0}, "on_each_pair's_order": {"agree": 3, "disagree": 0}, "mean_difference": -0.13, "mean_absolute_difference_as_percent_of_the_mean_size": 13.4, "mean_absolute_difference_in_changes_between_members_as_percent_of_their_mean_size": 7.7}, "ωB97M-V against CCSD(T)-corrected": {"on_each_member's_sign": {"agree": 3, "disagree": 0}, "on_each_pair's_order": {"agree": 3, "disagree": 0}, "mean_difference": -0.117, "mean_absolute_difference_as_percent_of_the_mean_size": 12.0, "mean_absolute_difference_in_changes_between_members_as_percent_of_their_mean_size": 1.9}}}]}